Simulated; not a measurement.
{"series": "Wet etching by water, helped by NH₄⁺, with 3 further water molecules: Si–N(SiH₃)₂, with NH₂ or OH on the centre", "what_changes": "the number of OH groups on the centre", "about": "These values are gathered from the members' own records, and the series may have further members that aren't given here. A pair of members is compared in the methods that have both. The methods disagree on it if two put it in opposite orders, each by more than any stated margin, and it's otherwise too close to tell if one is within that margin. Signs are counted likewise. A percentage is null where the mean size is within the margin. Agreement between methods doesn't show that they're right.", "quantities": [{"quantity": "the free-energy barrier at 25 °C, in kJ/mol, as the largest rise from the separate reactants, their complex or an intermediate", "methods_and_checks": ["Each cluster is a free molecule, whose name gives the bond that breaks after a dash, or as atoms 1 and 2 of its SMILES, and one step's rate isn't a film's etch rate. The functionals' values are def2-TZVPD single points by PySCF 2.15.1, in SMD water unless another continuum is named, on B3LYP-D4's structures, which a learned potential proposed, and with B3LYP-D4's vibrations. Any CCSD(T) is Psi4 1.11's DLPNO, with MP2's correction to the basis limit and ωB97M-V's solvation. The separate reactants are the cluster alone, and the etchant with its waters, each at 1 mol/L but for water, which is pure. Every method's barrier is along the path whose top is the lowest found by ωB97M-V, though it may start from a minimum beside that path, and every method's highest free energy is on that same path, which needn't be the lowest by the other methods. These calculations missed their check against measurements. ωB97M-V's barriers are 13 kJ/mol (17%) off on average for molecules in water, and order 49 of 53 clearly different pairs rightly, but its differences are about as far off as the measured ones are large. Against films' etch rates it's 27 kJ/mol (30%) off for Si, Ge and their compounds, and 44 (54%) too low for metals' oxides. It orders only 24 of 35 clear pairs of films rightly, and wrongly makes nitride faster than silica in dilute HF, and Ge slower than Si in H₂O₂.", "Water's own path also runs in such a bath, so a barrier above water's doesn't mean that this etchant slows the step."]}, {"quantity": "the path's highest free energy above the separate reactants at 25 °C, in kJ/mol", "methods_and_checks": ["Each cluster is a free molecule, whose name gives the bond that breaks after a dash, or as atoms 1 and 2 of its SMILES, and one step's rate isn't a film's etch rate. The functionals' values are def2-TZVPD single points by PySCF 2.15.1, in SMD water unless another continuum is named, on B3LYP-D4's structures, which a learned potential proposed, and with B3LYP-D4's vibrations. Any CCSD(T) is Psi4 1.11's DLPNO, with MP2's correction to the basis limit and ωB97M-V's solvation. The separate reactants are the cluster alone, and the etchant with its waters, each at 1 mol/L but for water, which is pure. Every method's barrier is along the path whose top is the lowest found by ωB97M-V, though it may start from a minimum beside that path, and every method's highest free energy is on that same path, which needn't be the lowest by the other methods. These calculations missed their check against measurements. ωB97M-V's barriers are 13 kJ/mol (17%) off on average for molecules in water, and order 49 of 53 clearly different pairs rightly, but its differences are about as far off as the measured ones are large. Against films' etch rates it's 27 kJ/mol (30%) off for Si, Ge and their compounds, and 44 (54%) too low for metals' oxides. It orders only 24 of 35 clear pairs of films rightly, and wrongly makes nitride faster than silica in dilute HF, and Ge slower than Si in H₂O₂.", "Water's own path also runs in such a bath, so a barrier above water's doesn't mean that this etchant slows the step."], "members": [{"member": "Si(NH₂)₃–N(SiH₃)₂", "ωB97M-V": 53.1, "PBE0-D3(BJ)": 45.7, "r²SCAN-D4": 41.6, "LC-ωPBE-D3(BJ)": 51.2, "ωB97M-V in C-PCM": 62.3}, {"member": "Si(OH)₃–N(SiH₃)₂", "ωB97M-V": 107.6, "PBE0-D3(BJ)": 102.1, "r²SCAN-D4": 89.5, "LC-ωPBE-D3(BJ)": 108.2, "ωB97M-V in C-PCM": 110.5}], "agreement": {"margin": 4.0, "all methods": {"on_each_member's_sign": {"agree": 2, "disagree": 0}, "on_each_pair's_order": {"agree": 1, "disagree": 0}}, "PBE0-D3(BJ) against ωB97M-V": {"on_each_member's_sign": {"agree": 2, "disagree": 0}, "on_each_pair's_order": {"agree": 1, "disagree": 0}, "mean_difference": -6.45, "mean_absolute_difference_as_percent_of_the_mean_size": 8.0, "mean_absolute_difference_in_changes_between_members_as_percent_of_their_mean_size": 3.5}, "r²SCAN-D4 against ωB97M-V": {"on_each_member's_sign": {"agree": 2, "disagree": 0}, "on_each_pair's_order": {"agree": 1, "disagree": 0}, "mean_difference": -14.8, "mean_absolute_difference_as_percent_of_the_mean_size": 18.4, "mean_absolute_difference_in_changes_between_members_as_percent_of_their_mean_size": 12.1}, "LC-ωPBE-D3(BJ) against ωB97M-V": {"on_each_member's_sign": {"agree": 2, "disagree": 0}, "on_each_pair's_order": {"agree": 1, "disagree": 0}, "mean_difference": -0.65, "mean_absolute_difference_as_percent_of_the_mean_size": 1.6, "mean_absolute_difference_in_changes_between_members_as_percent_of_their_mean_size": 4.6}, "ωB97M-V in C-PCM against ωB97M-V": {"on_each_member's_sign": {"agree": 2, "disagree": 0}, "on_each_pair's_order": {"agree": 1, "disagree": 0}, "mean_difference": 6.05, "mean_absolute_difference_as_percent_of_the_mean_size": 7.5, "mean_absolute_difference_in_changes_between_members_as_percent_of_their_mean_size": 11.6}}}]}